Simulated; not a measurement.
{"series": "The 180° wall on (10-10), the zigzag inversion boundary IDB*, in AlN, on its own relaxed lattice, with a defect at (0.333, 0.667, 0) and (−0.333, 0.333, −0.5) of the non-polar parent's cell, in a supercell of 216 sites", "what_changes": "the defect", "about": "These values are gathered from the members' own records, and the series may have further members that aren't given here. A pair of members is compared in the methods that have both. The methods disagree on it if two put it in opposite orders, each by more than any stated margin, and it's otherwise too close to tell if one is within that margin. Signs are counted likewise. A percentage is null where the mean size is within the margin. Agreement between methods doesn't show that they're right.", "quantities": [{"quantity": "the defect's binding energy to the wall, in eV", "methods_and_checks": ["Plane-wave PAW DFT at 0 K in the DFT code. The structures are r²SCAN+rVV10's, and the other methods are single points on those, scaled to their own lattices. No measured binding energy was found. In cells of 1.5 to 2.25 times the area, those of 54 cases in wurtzites changed on average by 7% of their mean size (one more took another form), three in PbTiO₃ by 27% and nine in HfO₂ by 23%."], "members": [{"member": "B in place of Al paired with Sc in place of Al, neutral", "r²SCAN+rVV10": 0.129, "r²SCAN": 0.128, "PBEsol": 0.124, "LDA": 0.126, "HSE06": 0.128}, {"member": "Mg in place of Al paired with Hf in place of Al, neutral", "r²SCAN+rVV10": 0.047, "r²SCAN": 0.048, "PBEsol": 0.053, "LDA": 0.051, "HSE06": 0.053}, {"member": "Sc in place of Al paired with Sc in place of Al, neutral", "r²SCAN+rVV10": 0.154, "r²SCAN": 0.144, "PBEsol": 0.162, "LDA": 0.174, "HSE06": 0.158}], "agreement": {"margin": 0.02, "all methods": {"on_each_member's_sign": {"agree": 3, "disagree": 0}, "on_each_pair's_order": {"agree": 2, "disagree": 0, "too_close_to_tell": 1}}, "r²SCAN against r²SCAN+rVV10": {"on_each_member's_sign": {"agree": 3, "disagree": 0}, "on_each_pair's_order": {"agree": 2, "disagree": 0, "too_close_to_tell": 1}, "mean_difference": -0.00333, "mean_absolute_difference_as_percent_of_the_mean_size": 3.6, "mean_absolute_difference_in_changes_between_members_as_percent_of_their_mean_size": 10.3}, "PBEsol against r²SCAN+rVV10": {"on_each_member's_sign": {"agree": 3, "disagree": 0}, "on_each_pair's_order": {"agree": 3, "disagree": 0}, "mean_difference": 0.003, "mean_absolute_difference_as_percent_of_the_mean_size": 5.8, "mean_absolute_difference_in_changes_between_members_as_percent_of_their_mean_size": 12.1}, "LDA against r²SCAN+rVV10": {"on_each_member's_sign": {"agree": 3, "disagree": 0}, "on_each_pair's_order": {"agree": 3, "disagree": 0}, "mean_difference": 0.007, "mean_absolute_difference_as_percent_of_the_mean_size": 8.2, "mean_absolute_difference_in_changes_between_members_as_percent_of_their_mean_size": 21.5}, "HSE06 against r²SCAN+rVV10": {"on_each_member's_sign": {"agree": 3, "disagree": 0}, "on_each_pair's_order": {"agree": 3, "disagree": 0}, "mean_difference": 0.003, "mean_absolute_difference_as_percent_of_the_mean_size": 3.3, "mean_absolute_difference_in_changes_between_members_as_percent_of_their_mean_size": 6.5}}}, {"quantity": "the highest climb to pass the defect, in the harder direction, less the clean wall's barrier, in eV", "methods_and_checks": ["Plane-wave PAW DFT at 0 K in the DFT code. The structures are r²SCAN+rVV10's, and the other methods are single points on those, scaled to their own lattices. These barriers are for a periodic cell, and none has been checked against a measurement. In AlN eight defects' effects on one changed by 100% of their mean size, on average, in a cell of twice the area. The wall was held flat, so that all the rows of atoms in one plane reverse together. A wall that moves row by row meets lower barriers."], "members": [{"member": "B in place of Al paired with Sc in place of Al, neutral", "r²SCAN+rVV10": 0.278, "r²SCAN": 0.28, "PBEsol": 0.201, "LDA": 0.208, "HSE06": 0.253}, {"member": "Mg in place of Al paired with Hf in place of Al, neutral", "r²SCAN+rVV10": 0.137, "r²SCAN": 0.138, "PBEsol": 0.147, "LDA": 0.144, "HSE06": 0.148}, {"member": "Sc in place of Al paired with Sc in place of Al, neutral", "r²SCAN+rVV10": 0.193, "r²SCAN": 0.182, "PBEsol": 0.201, "LDA": 0.214, "HSE06": 0.197}], "agreement": {"margin": 0.02, "all methods": {"on_each_member's_sign": {"agree": 3, "disagree": 0}, "on_each_pair's_order": {"agree": 2, "disagree": 0, "too_close_to_tell": 1}}, "r²SCAN against r²SCAN+rVV10": {"on_each_member's_sign": {"agree": 3, "disagree": 0}, "on_each_pair's_order": {"agree": 3, "disagree": 0}, "mean_difference": -0.00267, "mean_absolute_difference_as_percent_of_the_mean_size": 2.3, "mean_absolute_difference_in_changes_between_members_as_percent_of_their_mean_size": 9.2}, "PBEsol against r²SCAN+rVV10": {"on_each_member's_sign": {"agree": 3, "disagree": 0}, "on_each_pair's_order": {"agree": 2, "disagree": 0, "too_close_to_tell": 1}, "mean_difference": -0.0197, "mean_absolute_difference_as_percent_of_the_mean_size": 15.6, "mean_absolute_difference_in_changes_between_members_as_percent_of_their_mean_size": 61.7}, "LDA against r²SCAN+rVV10": {"on_each_member's_sign": {"agree": 3, "disagree": 0}, "on_each_pair's_order": {"agree": 2, "disagree": 0, "too_close_to_tell": 1}, "mean_difference": -0.014, "mean_absolute_difference_as_percent_of_the_mean_size": 16.1, "mean_absolute_difference_in_changes_between_members_as_percent_of_their_mean_size": 64.5}, "HSE06 against r²SCAN+rVV10": {"on_each_member's_sign": {"agree": 3, "disagree": 0}, "on_each_pair's_order": {"agree": 3, "disagree": 0}, "mean_difference": -0.00333, "mean_absolute_difference_as_percent_of_the_mean_size": 6.6, "mean_absolute_difference_in_changes_between_members_as_percent_of_their_mean_size": 25.5}}}]}